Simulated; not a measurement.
{"formula": "Ti6TaIr5", "space_group": "Immm", "property": "plasma frequency and Fermi velocity", "method": {"name": "r²SCAN", "program": "The DFT code and BoltzTraP2 26.3.1", "known_error": "In our tests on 28 metals, its plasma frequencies missed the measured ones by 13% in the median and were mostly too high, most of all in the magnets Fe and FeSn, at 1.7 and 2.6 times the measured."}, "notes": ["BoltzTraP2 interpolated the bands from 454 irreducible k-points. The sums over the Fermi surface are at 300 K, without spin–orbit coupling. The plasma frequency is Drude's, unscreened. All electrons are taken to have one mean free path λ, which isn't calculated. Correlations that make electrons heavier are left out."], "structure": {"cell": {"a": 4.317, "b": 6.471, "c": 12.962}, "sites": [["Ti", "4g", 0, 0.2488, 0], ["Ti", "8l", 0, 0.2516, 0.3326], ["Ta", "2b", 0, 0.5, 0.5], ["Ir", "2c", 0.5, 0.5, 0], ["Ir", "4i", 0, 0, 0.172], ["Ir", "4j", 0.5, 0, 0.3358]], "relaxed_in": "r²SCAN", "starting_structure": "a guess, made by putting other elements into a known structure and scaling its cell"}, "values": {"plasma_frequency_eV": 3.9, "rms_fermi_velocity_1e5_m_per_s": 4.45, "resistivity_times_mean_free_path_1e-16_ohm_m2": 14.8, "lowest_plasma_frequency_eV": 2.95, "highest_plasma_frequency_eV": 5.27, "resistivity_times_mean_free_path_along_best_axis_1e-16_ohm_m2": 8.18, "resistivity_times_mean_free_path_along_worst_axis_1e-16_ohm_m2": 25.6}, "ground_state": {"method": "r²SCAN", "program": "dft", "energy_above_hull_meV_per_atom": 19, "magnetic_order": "none"}, "notes_on_the_results": {"notes": ["The plasma frequency is 5.27 eV along b, 3.03 along c and 2.95 along a, with a root mean square of 3.90. On their own k-mesh, these sums have 0.44 states per eV and atom at the Fermi level.", "The resistivity times λ is 8.18 × 10⁻¹⁶ Ω m² along b, 24.5 along a and 25.6 along c, with a harmonic mean of 14.8."]}, "run_times": {"this_property": ["r²SCAN single point with band energies, 5 runs (12 atoms, 243 k-points): from 12 s (bands at 77 k-points) to 19 s (bands at 320 k-points) on 16 vCPUs (Intel Xeon), summing to 80 s.", "BoltzTraP2, band interpolation and Boltzmann transport, 3 runs (12 atoms): from 3 s (9 bands, 77 irreducible k-points) to 4 s (10 bands, 454 irreducible k-points) on 4 vCPUs (AMD EPYC), summing to 11 s.", "Together these used 22 vCPU-minutes."]}}